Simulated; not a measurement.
{"formula": "Fr2NaCoH6", "space_group": "P-3m1", "property": "Bader charges", "method": {"name": "r²SCAN, with Bader's analysis of the density", "program": "our DFT code", "known_error": "In our tests on over 100 crystals, our DFT code's and VASP's mean charges of an element differed by 0.01 e in the median, and by about 0.3 e at most, in perchlorates, where our DFT code's match a calculation with all the electrons."}, "notes": ["A Bader charge is not an oxidation state: in a salt it's usually smaller, and in an alloy it also counts how the atoms share the space.", "Our own script averages the atoms' charges, and gives any maximum of the density on a bond between two like atoms of a non-metal or metalloid to those atoms.", "The values leave out spin–orbit coupling.", "The remaining notes are on the crystal's structure and ground state.", "Nearly all the compounds of Fr from which the hull is built are copies of like elements' compounds, so a missing competing phase is likelier than usual.", "The gap in r²SCAN is typically 20 to 30% too narrow, by our tests."], "structure": {"cell": {"a": 6.308, "c": 5.397}, "sites": [["Fr", "2d", "1/3", "2/3", 0.2793], ["Na", "1a", 0, 0, 0], ["Co", "1b", 0, 0, 0.5], ["H", "6i", 0.1189, 0.8811, 0.6624]], "relaxed_in": "r²SCAN", "starting_structure": "a guess, made by putting other elements into another crystal's structure, with its cell estimated from like compounds, by learned potentials and a fit to DFT's volumes"}, "values": {"mean_charges_e": {"Fr": 0.8, "Na": 0.82, "Co": 0.46, "H": -0.48}, "mean_basin_volumes_Å3": {"Fr": 46.4, "Na": 10.0, "Co": 11.5, "H": 11.8}}, "ground_state": {"method": "r²SCAN", "program": "our DFT code", "energy_above_hull_meV_per_atom": 0, "magnetic_order": "none"}, "run_times": {"this_property": ["Our DFT code, r²SCAN single point with Bader charges (10 atoms, 243 k-points): 13 s on 4 vCPUs (AMD EPYC)."]}}